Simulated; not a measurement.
{"material": "Pnma NiSi(111) on Fm-3m ZrO₂(111)", "family": "metals on semiconductors and insulators", "design": {"substrate": "ZrO2 Fm-3m", "film": "NiSi", "fit": 1}, "method": "One abrupt interface between two stoichiometric slabs in vacuum, at 0 K, with the film strained to the substrate. Indices are on the axes of each space group's standard setting. Each crystal was relaxed beforehand in r²SCAN+rVV10 in VASP. The learned potential PET-MAD ranked its faces and endings, and with D3 chose the arrangement, and but for magnetic metals and some other magnets set the film's thinning and inner displacements and each slab's far face, which DFT holds as they are. r²SCAN+rVV10 in our DFT code (PAW, 480 eV, dipole correction) relaxed up to 6 Å on each side of the interface, and the same atoms of each slab alone, for up to three pairs of endings. The values are those of the pair with the highest work of separation less the cost of its two cuts, which is the potential's less what the bare slabs gain in DFT. Band edges are those of the unstrained bulk crystals in HSE06, plus any spin–orbit shift from r²SCAN in VASP, lined up by the atoms' potentials in each slab's middle, and followed to the interface along any field there.", "check_against_measurements": {"summary": "The barriers were compared with published measurements on 249 pairs, whatever face was measured and with a pair's two barriers related by its measured gap, and were 0.45 eV off for electrons and 0.53 for holes (root mean square), with the largest misses on wide gaps. Their differences between two substrates under one metal beat predicting none, though for electrons only narrowly without the gaps of over 5 eV, but those between two metals on one substrate didn't: they were 0.44 eV off against 0.38, though 70% of those measured at 0.2 eV or more had the right sign. The works were compared with those of 62 pairs, mostly from liquid drops on ceramics or glass and then raised by 28% (the median by which the solid metals' calculated surface energies exceed their liquids' measured surface tensions), and were 0.76 J/m² too high on average, most of all on nitrides, SiC and diamond, and their differences were worse than predicting none (1.04 against 0.54 J/m²). The dipole is unchecked. Where two metals' barriers were calculated to differ by 0.65 eV or more, the measured difference was typically a third of that, so a ranking of metals is the calculation's, and may not hold in real contacts. The 25 electron barriers that were calculated at 0.6 eV or less, with 1.5 eV or more for holes, were 0.5 eV too low on average. About a fifth of the library was added after this comparison: most of its magnets, ordered alloys and semimetals, every crystal of over 24 atoms, and those with Pr, Nd or a noble gas. Eleven electron barriers with those metals, seven of them Cr's, were then 0.77 eV off, or 0.43 without Cr on BN, which was 2.2 eV too low. Three more were stopped unfinished.", "properties": {"electron barrier": {"bar": "missed, with an error in a change of substrate of 0.63 eV, against a bar of 0.40 and 1.31 for predicting no change", "least_change_taken_as_resolved": "0.65 eV"}, "hole barrier": {"bar": "missed, with an error in a change of substrate of 0.80 eV, against a bar of 0.40 and 1.71 for predicting no change", "least_change_taken_as_resolved": "0.8 eV"}}, "failed": {"a barrier's change between two metals on one substrate": "an error of 0.44 eV, against a bar of 0.40 and 0.38 for predicting no change", "work of separation": "an error in a change of 1.04 J/m², against a bar of 0.45 and 0.54 for predicting no change"}}, "known_limit": "Against measurements of liquid metals on crystals with a gap, this method's works of separation did worse than predicting no change. They are those of ideal, clean faces, and can be many times the measured ones, above all on diamond, SiC and nitrides. Our DFT code often warns that a k-mesh, which is shifted off Γ, lacks the crystal's symmetry. For 107 bulk crystals with that warning, the HSE06 gaps were within 0.1 eV of VASP's. Its effect on the slabs is untested.", "warnings": ["Nothing tests how far the two crystals would react in time, or whether this interface could be grown. Other faces, endings or oxygen contents can give very different values."], "substrate": {"formula": "ZrO2", "space_group": "Fm-3m", "lattice_lengths_A": [5.081, 5.081, 5.081], "face": "(111)", "cells_in_the_ending": 1, "outer_planes_before_relaxing": "O, Zr at 0.7 Å, O at 1.5 Å, O at 2.9 Å", "on_the_relaxed_bare_face": "each element's outermost atom lies at a depth of 0.0 Å for O and 0.8 Å for Zr", "hse06_gap_eV": 5.0, "r2scan_rvv10_gap_without_spin_orbit_coupling_eV": 3.89, "spin_orbit_coupling_included": true, "bare_ionisation_energy_eV": 7.88, "bare_electron_affinity_eV": 2.89}, "film": {"formula": "NiSi", "space_group": "Pnma", "lattice_lengths_A": [5.109, 3.329, 5.567], "face": "(111)", "cells_in_the_ending": 1, "outer_planes_before_relaxing": "Ni₂, NiSi at 1.1 Å, NiSi₂ at 1.4 Å, Si at 1.8 Å", "on_the_relaxed_bare_face": "each element's outermost atom lies at a depth of 0.0 Å for Ni and 0.7 Å for Si", "note": "The lattice lengths are the unstrained crystal's, and the bare levels the strained film's.", "bare_work_function_eV": 4.52}, "fit": "2 cells of NiSi(111) on 7 of ZrO₂(111), with [1-10] along [1-21], in 78.2 Å² and 227 atoms; the film is strained by +4.0% and −0.9% in the plane and −0.8% along its normal", "values": {"electron_barrier_eV": 1.01, "hole_barrier_eV": 3.98, "work_of_separation_J_per_m2": 1.43, "shortest_distance_across_A": 1.71, "interface_dipole_eV": 0.62}, "standard_errors": {}, "definitions": {"electron_barrier_eV": "The substrate's conduction edge less the Fermi level.", "hole_barrier_eV": "The Fermi level less the substrate's valence edge.", "work_of_separation_J_per_m2": "The energy to part the interface into two relaxed slabs, with the film still strained.", "shortest_distance_across_A": "The shortest distance between an atom of the substrate and one of the film.", "interface_dipole_eV": "How far joining raises the film's levels against the substrate's, from where a common vacuum level puts them."}, "search": ["the learned potential PET-MAD, with D3's dispersion, relaxed 48 placings of 3 pairs of endings, and has a work of separation of 1.71 J/m² for this one", "ZrO₂ ends, before relaxing and in one cell of its face, in O, Zr at 0.7 Å, O at 1.5 Å, O at 2.9 Å", "NiSi ends, before relaxing and in one cell of its face, in Ni₂, NiSi at 1.1 Å, NiSi₂ at 1.4 Å, Si at 1.8 Å"], "other_endings": ["in the same DFT with NiSi ending in Ni, NiSi at 0.8 Å, NiSi₂ at 1.2 Å, Si at 1.5 Å (the cut goes through a plane of Ni₂, and leaves it partly filled, with Ni), which ranks 0.07 J/m² behind: electron barrier 1.12 eV, hole barrier 3.88 eV, dipole +0.79 eV and work of separation 1.26 J/m², with a bare work function of 4.79 eV for NiSi and Si–O nearest across (its joined cell's furthest atom, of O, moved 0.86 Å)", "in the same DFT with NiSi ending in NiSi, NiSi₂ at 0.4 Å, Si at 0.8 Å, Ni₂ at 1.6 Å, which ranks 0.14 J/m² behind: electron barrier 0.97 eV, hole barrier 4.03 eV, dipole +0.94 eV and work of separation 1.28 J/m², with a bare work function of 4.80 eV for NiSi and Si–O nearest across (its joined cell's furthest atom, of O, moved 0.86 Å)"], "bonding": "shortest distance across 1.71 Å (Si–O, the film's atom first); contacts within 1.17 times their covalent radii and 0.7 Å of both atoms' shortest: Si–O 2.6 per nm² at 1.71–1.73 Å, Ni–O 5.1 per nm² at 1.95–2.22 Å, Ni–Zr 1.3 per nm² at 2.76 Å", "structure": {"cell_A": [[0.0, 6.223, 0.0], [-12.574, -3.111, 0.0], [0.0, 0.0, 44.8]], "symbols": "O Zr O O Zr O O Zr O O Zr O O Zr O O Zr O O Zr O O Zr O O Zr O O Zr O O Zr O O Zr O O Zr O O Zr O O Zr O O Zr O O Zr O O Zr O O Zr O O Zr O O Zr O O Zr O O Zr O O Zr O O Zr O O Zr O O Zr O O Zr O O Zr O O Zr O O Zr O O Zr O O Zr O O Zr O O Zr O O Zr O O Zr O O Zr O O Zr O O Zr O O Zr O O Zr O O Zr O O Zr O O Zr O O Zr O O Zr O O Zr O O Zr O Si Ni Si Si Ni Si Ni Ni Si Ni Si Si Ni Si Ni Ni Si Ni Si Si Ni Si Ni Ni Si Ni Si Si Ni Si Ni Ni Si Ni Si Si Ni Si Ni Ni Si Ni Si Si Ni Si Ni Ni Si Ni Si Si Ni Si Ni Ni Si Ni Si Si Ni Si Ni Ni Si Ni Si Si Ni Si Ni Ni Si Ni Si Si Ni Si Ni Ni", "substrate_atoms": 147, "positions_from_the_learned_potential_A": [[-10.77, 2.07, 6.59], [-10.78, -0.01, 7.39], [-8.98, 1.04, 8.13], [-10.78, -0.0, 9.53], [-8.99, 1.03, 10.28], [-10.78, 2.07, 11.01], [-8.98, 1.04, 12.48], [-10.78, 2.07, 13.21], [-10.78, -0.0, 13.95], [-10.78, 2.07, 15.41], [-10.78, -0.0, 16.15], [-8.98, 1.04, 16.88], [-10.78, -0.0, 18.35], [-8.98, 1.04, 19.08], [-10.78, 2.07, 19.81], [-8.97, 1.09, 21.36], [-10.82, 2.07, 21.96], [-10.76, -0.06, 22.71], [-10.71, 2.05, 24.07], [-10.81, 0.03, 24.84], [-9.46, 1.39, 26.1], [-7.18, 2.07, 6.59], [-7.19, -0.01, 7.39], [-5.39, 1.04, 8.13], [-7.18, -0.0, 9.53], [-5.39, 1.03, 10.28], [-7.18, 2.07, 11.01], [-5.39, 1.04, 12.48], [-7.19, 2.07, 13.21], [-7.19, -0.0, 13.95], [-7.19, 2.07, 15.41], [-7.19, -0.0, 16.15], [-5.39, 1.04, 16.88], [-7.19, -0.0, 18.35], [-5.39, 1.04, 19.08], [-7.19, 2.07, 19.81], [-5.4, 1.07, 21.3], [-7.2, 2.1, 21.98], [-7.1, -0.11, 22.78], [-7.36, 1.9, 24.27], [-6.98, -0.08, 24.95], [-5.36, 1.14, 25.65], [-8.98, -1.04, 6.59], [-8.98, 3.1, 7.39], [-7.18, 4.15, 8.13], [-8.98, 3.11, 9.53], [-7.19, 4.15, 10.28], [-8.98, -1.04, 11.01], [-7.19, 4.15, 12.48], [-8.98, -1.04, 13.21], [-8.98, 3.11, 13.95], [-8.98, -1.04, 15.41], [-8.98, 3.11, 16.15], [-7.19, 4.15, 16.88], [-8.98, 3.11, 18.35], [-7.19, 4.15, 19.08], [-8.98, -1.04, 19.81], [-7.16, 4.13, 21.25], [-8.95, -1.01, 22.0], [-8.91, 3.27, 22.8], [-8.95, -0.81, 24.35], [-9.03, 3.19, 24.91], [-7.18, 4.05, 25.53], [-3.59, 2.07, 6.59], [-3.59, -0.01, 7.39], [-1.79, 1.04, 8.13], [-3.59, -0.0, 9.53], [-1.8, 1.03, 10.28], [-3.59, 2.07, 11.01], [-1.8, 1.04, 12.48], [-3.59, 2.07, 13.21], [-3.59, 0.0, 13.95], [-3.59, 2.07, 15.41], [-3.59, -0.0, 16.15], [-1.8, 1.04, 16.88], [-3.59, -0.0, 18.35], [-1.8, 1.04, 19.08], [-3.59, 2.07, 19.81], [-1.8, 1.04, 21.29], [-3.58, 2.06, 21.95], [-3.61, 0.06, 22.72], [-3.57, 2.19, 24.16], [-3.57, 0.22, 24.92], [-1.75, 1.09, 25.55], [-5.39, -1.04, 6.59], [-5.39, 3.1, 7.39], [-3.59, 4.15, 8.13], [-5.39, 3.11, 9.53], [-3.6, 4.15, 10.28], [-5.39, -1.04, 11.01], [-3.59, 4.15, 12.48], [-5.39, -1.04, 13.21], [-5.39, 3.11, 13.95], [-5.39, -1.04, 15.41], [-5.39, 3.11, 16.15], [-3.59, 4.15, 16.88], [-5.39, 3.11, 18.35], [-3.59, 4.15, 19.08], [-5.39, -1.04, 19.81], [-3.62, 4.13, 21.33], [-5.38, -1.02, 21.96], [-5.49, 3.11, 22.83], [-5.21, -1.07, 24.34], [-5.46, 3.04, 24.9], [-3.68, 3.65, 26.26], [-12.57, -1.04, 6.59], [-0.0, 6.21, 7.39], [-10.78, -2.08, 8.13], [-12.57, 3.11, 9.53], [-10.78, -2.08, 10.28], [-12.57, -1.04, 11.01], [-10.78, -2.07, 12.48], [0.0, 2.07, 13.21], [-0.0, 0.0, 13.95], [0.0, 2.07, 15.41], [-0.0, 0.0, 16.15], [-10.78, -2.07, 16.88], [-0.0, 0.0, 18.35], [-10.78, -2.07, 19.08], [0.0, 2.07, 19.81], [-10.8, -2.12, 21.31], [-12.56, -1.05, 21.96], [-0.11, 6.18, 22.82], [-12.54, -1.02, 24.15], [-12.55, 3.06, 24.95], [-10.83, -2.12, 25.61], [-1.79, 5.19, 6.59], [-1.8, 3.1, 7.39], [-12.57, 1.04, 8.13], [-1.8, 3.11, 9.53], [-0.0, 4.15, 10.28], [-1.8, 5.18, 11.01], [-0.0, 4.15, 12.48], [-1.8, 5.19, 13.21], [-1.8, 3.11, 13.95], [-1.8, 5.19, 15.41], [-1.8, 3.11, 16.15], [-0.0, 4.15, 16.88], [-1.8, 3.11, 18.35], [0.0, 4.15, 19.08], [-1.8, 5.19, 19.81], [-12.56, 1.05, 21.3], [-1.83, 5.19, 22.0], [-1.74, 3.11, 22.72], [-2.05, 5.08, 24.28], [-1.68, 3.11, 24.82], [-12.54, 1.05, 25.53], [-1.14, 2.29, 38.21], [-12.08, 0.73, 38.05], [-4.23, 0.6, 38.09], [-11.15, 2.89, 38.08], [-3.29, 2.84, 37.8], [-1.76, 4.64, 37.75], [-2.18, 0.58, 37.0], [-12.27, -1.71, 36.64], [-0.13, 3.65, 35.91], [-11.08, 2.17, 35.79], [-3.08, 2.21, 35.6], [-3.95, -0.25, 35.63], [-2.28, 4.45, 35.43], [-0.69, -0.1, 35.28], [-1.06, 2.14, 34.49], [-11.14, -0.14, 34.27], [-11.49, 2.15, 33.55], [-3.62, -0.87, 33.34], [-1.86, 3.86, 33.21], [-2.86, 1.4, 33.13], [-1.1, -0.09, 33.0], [-12.09, -1.56, 32.79], [-12.44, 0.71, 32.12], [-3.66, 3.13, 31.83], [-4.02, -0.84, 31.07], [-2.43, 0.82, 30.87], [-0.67, 5.53, 30.72], [-1.62, 3.08, 30.76], [-12.47, -1.54, 30.55], [-4.63, 1.66, 30.43], [-11.26, 2.39, 29.52], [-2.48, 4.72, 29.42], [-3.0, 0.8, 28.66], [-1.38, 2.5, 28.56], [-12.3, -2.14, 28.28], [-0.52, 4.66, 28.24], [-5.13, 1.51, 28.24], [-3.46, 3.16, 27.91], [-3.86, -0.83, 27.42], [-1.47, 0.16, 27.21], [-7.43, 0.73, 38.21], [-5.79, 2.29, 38.05], [-10.52, -0.96, 38.09], [-4.87, 4.44, 38.08], [-9.58, 1.28, 37.8], [-8.05, 3.08, 37.75], [-8.47, -0.97, 37.0], [-5.98, -0.16, 36.64], [-6.42, 2.1, 35.91], [-4.8, 3.73, 35.79], [-9.36, 0.66, 35.6], [-10.23, -1.8, 35.63], [-8.56, 2.9, 35.43], [-6.98, -1.66, 35.28], [-7.35, 0.58, 34.49], [-4.85, 1.42, 34.27], [-5.2, 3.7, 33.55], [-9.91, -2.43, 33.34], [-8.15, 2.3, 33.21], [-9.14, -0.16, 33.13], [-7.38, -1.65, 33.0], [-5.81, -0.0, 32.79], [-6.16, 2.27, 32.11], [-9.93, 1.59, 31.83], [-10.3, -2.4, 31.04], [-8.71, -0.73, 30.88], [-6.98, 3.97, 30.73], [-7.92, 1.52, 30.71], [-6.19, -0.01, 30.56], [-10.89, 0.12, 30.47], [-4.96, 3.92, 29.56], [-8.78, 3.16, 29.31], [-9.26, -0.73, 28.66], [-7.61, 0.84, 28.54], [-5.94, -0.67, 28.23], [-6.76, 3.01, 28.38], [-11.42, 0.02, 28.34], [-9.71, 1.61, 27.77], [-10.25, -2.29, 27.44], [-7.74, -1.52, 27.24]], "relaxed_positions_A": [[-10.77, 2.07, 6.59], [-10.78, -0.01, 7.39], [-8.98, 1.04, 8.13], [-10.78, -0.0, 9.53], [-8.99, 1.03, 10.28], [-10.78, 2.07, 11.01], [-8.98, 1.04, 12.48], [-10.78, 2.07, 13.21], [-10.78, 0.0, 13.95], [-10.78, 2.07, 15.41], [-10.78, 0.0, 16.15], [-8.98, 1.04, 16.88], [-10.78, 0.0, 18.35], [-8.98, 1.04, 19.08], [-10.78, 2.07, 19.81], [-8.97, 1.09, 21.35], [-10.82, 2.07, 22.0], [-10.78, -0.07, 22.7], [-10.68, 2.03, 24.06], [-10.81, 0.02, 24.89], [-9.46, 1.39, 26.11], [-7.18, 2.07, 6.59], [-7.19, -0.01, 7.39], [-5.39, 1.04, 8.13], [-7.18, -0.0, 9.53], [-5.39, 1.03, 10.28], [-7.18, 2.07, 11.01], [-5.39, 1.04, 12.48], [-7.19, 2.07, 13.21], [-7.19, 0.0, 13.95], [-7.19, 2.07, 15.41], [-7.19, 0.0, 16.15], [-5.39, 1.04, 16.88], [-7.19, 0.0, 18.35], [-5.39, 1.04, 19.08], [-7.19, 2.07, 19.81], [-5.41, 1.07, 21.28], [-7.21, 2.11, 22.03], [-7.09, -0.12, 22.76], [-7.38, 1.89, 24.24], [-6.97, -0.08, 24.93], [-5.37, 1.12, 25.58], [-8.98, -1.04, 6.59], [-8.98, 3.1, 7.39], [-7.18, 4.15, 8.13], [-8.98, 3.11, 9.53], [-7.19, 4.15, 10.28], [-8.98, -1.04, 11.01], [-7.19, 4.15, 12.48], [-8.98, -1.04, 13.21], [-8.98, 3.11, 13.95], [-8.98, -1.04, 15.41], [-8.98, 3.11, 16.15], [-7.19, 4.15, 16.88], [-8.98, 3.11, 18.35], [-7.19, 4.15, 19.08], [-8.98, -1.04, 19.81], [-7.16, 4.12, 21.23], [-8.96, -1.0, 22.06], [-8.92, 3.29, 22.8], [-8.97, -0.76, 24.3], [-9.03, 3.17, 24.95], [-7.19, 4.07, 25.43], [-3.59, 2.07, 6.59], [-3.59, -0.01, 7.39], [-1.79, 1.04, 8.13], [-3.59, -0.0, 9.53], [-1.8, 1.03, 10.28], [-3.59, 2.07, 11.01], [-1.8, 1.04, 12.48], [-3.59, 2.07, 13.21], [-3.59, 0.0, 13.95], [-3.59, 2.07, 15.41], [-3.59, 0.0, 16.15], [-1.8, 1.04, 16.88], [-3.59, 0.0, 18.35], [-1.8, 1.04, 19.08], [-3.59, 2.07, 19.81], [-1.8, 1.04, 21.26], [-3.58, 2.06, 21.98], [-3.61, 0.06, 22.7], [-3.56, 2.2, 24.14], [-3.57, 0.22, 24.96], [-1.76, 1.08, 25.52], [-5.39, -1.04, 6.59], [-5.39, 3.1, 7.39], [-3.59, 4.15, 8.13], [-5.39, 3.11, 9.53], [-3.6, 4.15, 10.28], [-5.39, -1.04, 11.01], [-3.59, 4.15, 12.48], [-5.39, -1.04, 13.21], [-5.39, 3.11, 13.95], [-5.39, -1.04, 15.41], [-5.39, 3.11, 16.15], [-3.59, 4.15, 16.88], [-5.39, 3.11, 18.35], [-3.59, 4.15, 19.08], [-5.39, -1.04, 19.81], [-3.62, 4.12, 21.31], [-5.37, -1.04, 22.0], [-5.5, 3.11, 22.83], [-5.17, -1.09, 24.32], [-5.44, 3.04, 24.93], [-3.67, 3.57, 26.29], [-12.57, -1.04, 6.59], [-0.0, 6.21, 7.39], [-10.78, -2.08, 8.13], [-12.57, 3.11, 9.53], [-10.78, -2.08, 10.28], [-12.57, -1.04, 11.01], [-10.78, -2.07, 12.48], [0.0, 2.07, 13.21], [0.0, 0.0, 13.95], [0.0, 2.07, 15.41], [0.0, 0.0, 16.15], [-10.78, -2.07, 16.88], [0.0, 0.0, 18.35], [-10.78, -2.07, 19.08], [0.0, 2.07, 19.81], [-10.81, -2.13, 21.29], [-12.56, -1.05, 22.0], [-0.11, 6.17, 22.82], [-12.54, -1.02, 24.15], [-12.55, 3.08, 24.98], [-10.84, -2.13, 25.58], [-1.79, 5.19, 6.59], [-1.8, 3.1, 7.39], [-12.57, 1.04, 8.13], [-1.8, 3.11, 9.53], [-0.0, 4.15, 10.28], [-1.8, 5.18, 11.01], [0.0, 4.15, 12.48], [-1.8, 5.19, 13.21], [-1.8, 3.11, 13.95], [-1.8, 5.19, 15.41], [-1.8, 3.11, 16.15], [0.0, 4.15, 16.88], [-1.8, 3.11, 18.35], [0.0, 4.15, 19.08], [-1.8, 5.19, 19.81], [-12.56, 1.05, 21.27], [-1.84, 5.19, 22.05], [-1.74, 3.11, 22.71], [-2.09, 5.06, 24.25], [-1.68, 3.11, 24.85], [-12.55, 1.07, 25.48], [-1.08, 2.29, 38.25], [-12.01, 0.73, 38.09], [-4.16, 0.6, 38.13], [-11.09, 2.89, 38.12], [-3.22, 2.84, 37.84], [-1.69, 4.64, 37.79], [-2.11, 0.58, 37.05], [-12.2, -1.71, 36.68], [-0.06, 3.65, 35.95], [-11.02, 2.17, 35.83], [-3.01, 2.21, 35.64], [-3.88, -0.24, 35.67], [-2.21, 4.46, 35.47], [-0.62, -0.1, 35.32], [-0.99, 2.14, 34.53], [-11.07, -0.14, 34.31], [-11.42, 2.15, 33.59], [-3.55, -0.87, 33.38], [-1.79, 3.86, 33.25], [-2.79, 1.4, 33.17], [-1.03, -0.09, 33.04], [-12.03, -1.56, 32.83], [-12.38, 0.72, 32.17], [-3.59, 3.15, 31.89], [-3.96, -0.84, 31.1], [-2.36, 0.82, 30.93], [-0.61, 5.53, 30.74], [-1.55, 3.08, 30.78], [-12.41, -1.54, 30.58], [-4.54, 1.68, 30.5], [-11.2, 2.41, 29.52], [-2.41, 4.72, 29.46], [-2.92, 0.83, 28.7], [-1.32, 2.53, 28.57], [-12.23, -2.09, 28.27], [-0.47, 4.69, 28.22], [-5.07, 1.52, 28.36], [-3.42, 3.15, 27.94], [-3.81, -0.81, 27.52], [-1.41, 0.19, 27.22], [-7.36, 0.73, 38.25], [-5.73, 2.29, 38.09], [-10.45, -0.96, 38.13], [-4.8, 4.44, 38.12], [-9.51, 1.28, 37.84], [-7.98, 3.08, 37.79], [-8.4, -0.97, 37.05], [-5.91, -0.16, 36.68], [-6.35, 2.1, 35.95], [-4.73, 3.73, 35.83], [-9.3, 0.66, 35.64], [-10.17, -1.8, 35.67], [-8.5, 2.9, 35.47], [-6.91, -1.66, 35.32], [-7.28, 0.58, 34.53], [-4.78, 1.42, 34.31], [-5.13, 3.7, 33.59], [-9.84, -2.43, 33.38], [-8.08, 2.3, 33.25], [-9.08, -0.15, 33.17], [-7.32, -1.65, 33.04], [-5.74, -0.0, 32.83], [-6.11, 2.28, 32.13], [-9.87, 1.6, 31.87], [-10.22, -2.39, 31.06], [-8.65, -0.69, 30.91], [-6.93, 4.0, 30.73], [-7.86, 1.55, 30.72], [-6.12, 0.02, 30.59], [-10.84, 0.15, 30.49], [-4.89, 3.93, 29.61], [-8.71, 3.19, 29.32], [-9.2, -0.7, 28.65], [-7.56, 0.88, 28.55], [-5.89, -0.65, 28.25], [-6.68, 3.05, 28.35], [-11.37, 0.06, 28.35], [-9.66, 1.65, 27.79], [-10.19, -2.25, 27.45], [-7.68, -1.5, 27.22]], "largest_force_eV_per_A": 0.047}, "run_times": ["structure search with the learned potential PET-MAD and D3 (227 atoms): 782 s on 16 vCPUs (AMD EPYC).", "r²SCAN+rVV10 potentials and edges of a bulk crystal in our DFT code (3 atoms): 3 s on 16 vCPUs (AMD EPYC).", "HSE06 band edges of a bulk crystal in our DFT code (3 atoms): 7 s on 16 vCPUs (Intel Xeon).", "r²SCAN+rVV10 relaxation of a slab in our DFT code, 7 runs (80 to 227 atoms): 112 to 2,961 s each on 16 vCPUs (AMD EPYC, Intel Xeon).", "r²SCAN+rVV10 single point of a slab in our DFT code, 3 runs (227 atoms): 412 to 762 s each on 60 vCPUs (AMD EPYC, Intel Xeon).", "r²SCAN+rVV10 single point of a slab in our DFT code, 4 runs (80 to 147 atoms): 166 to 329 s each on 16 vCPUs (AMD EPYC, Intel Xeon)."]}